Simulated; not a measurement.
{"formula": "TiNi4As2", "space_group": "P4_2/mnm", "property": "magnetic ground state among collinear orders", "method": {"name": "r²SCAN", "program": "dft", "known_error": "On metals with no moment on V to Ni or in an f shell in our tests, it told rightly whether a magnet has a net moment or is an antiferromagnet in 4 of 7, gave moments to 7 of 18 that have no magnetic order, and made weak magnets' moments several times too large. Its competing phases and elements may have used any of our builds. Put on one zero, their energies agreed within 0.13 meV per atom in nine of ten, but about one magnetic run in fifty ended in another state."}, "notes": ["The moments are spins alone, and a site's is that within a sphere whose radius is about 0.4 of its atom's shortest bond.", "The polarisation is averaged over about 0.1 eV.", "Moments that are too large can reverse the polarisation's sign, as they do in iron.", "In our tests r²SCAN made most magnetic metals' net moments too large, a few by over half. A weak moment can be several times too large, and even a large one may not be real."], "caution": "Some of these results are doubtful; see the notes after them.", "values": {"magnetic_order": "ferromagnetic", "kind_of_order_is_decided_in_this_method": true, "net_moment_μB_per_formula_unit": 0.8, "magnetisation_T": 0.11, "site_moments_μB": {"Ti": 0.36, "Ni": 0.1}, "spin_polarisation_at_fermi_level_percent": 5, "list_of_orders": [{"order": "parallel spins", "energy_meV_per_magnetic_atom": 0}, {"order": "spins opposed in none of the Ti–Ti pairs at 3.70 Å, half at 5.23 Å and half at 6.92 Å (0.2 μB on Ti)", "energy_meV_per_magnetic_atom": 7.3}, {"order": "spins opposed in half of the Ti–Ti pairs at 3.70 Å, 1/4 at 5.23 Å and none at 6.92 Å", "energy_meV_per_magnetic_atom": 9.1}, {"order": "spins opposed in none of the Ti–Ti pairs at 3.70 Å, half at 5.23 Å and all at 6.92 Å", "energy_meV_per_magnetic_atom": 11.4}]}, "structure": {"cell": {"a": 6.916, "c": 3.705}, "sites": [["Ti", "2a", 0, 0, 0], ["Ni", "8i", 0.1558, 0.5907, 0], ["As", "4f", 0.2834, 0.2834, 0]], "relaxed_in": "r²SCAN", "starting_structure": "a guess, made by putting other elements into another crystal's structure, and relaxing or resizing it with learned potentials"}, "ground_state": {"method": "r²SCAN", "program": "dft", "energy_above_hull_meV_per_atom": 42}, "notes_on_the_results": {"notes": ["By their coarse meshes of k-points, the list's energies can be several meV off.", "DFT often gives a metal weak moments that the real one lacks, so this one's may not be real.", "This is the lowest state found from nine collinear starts. The list's distances and energies, per Ti, are from rougher runs with fewer k-points, on the structure relaxed from parallel spins. With the full k-points, and relaxed only where that promised a gain, the best other state (spins opposed in none of the pairs at 3.70 Å, half at 5.23 Å and all at 6.92 Å) lies 9.0 meV per Ti higher. The list leaves out further states, from +13.2 up."]}}